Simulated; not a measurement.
{"material": "P6/mmm YGa₂(10-11) on P31c Si₃N₄(10-10)", "family": "metals on semiconductors and insulators", "design": {"substrate": "Si3N4 P31c", "film": "YGa2", "fit": 1}, "method": "One abrupt interface between two stoichiometric slabs in vacuum, at 0 K, with the film strained to the substrate. Indices are on the axes of each space group's standard setting. Each crystal was relaxed beforehand in r²SCAN+rVV10 in VASP. The learned potential PET-MAD ranked its faces and endings, and with D3 chose the arrangement, and but for magnetic metals and some other magnets set the film's thinning and inner displacements and each slab's far face, which DFT holds as they are. r²SCAN+rVV10 in our DFT code (PAW, 480 eV, dipole correction) relaxed up to 6 Å on each side of the interface, and the same atoms of each slab alone, for up to three pairs of endings. The values are those of the pair with the highest work of separation less the cost of its two cuts, which is the potential's less what the bare slabs gain in DFT. Band edges are those of the unstrained bulk crystals in HSE06, plus any spin–orbit shift from r²SCAN in VASP, lined up by the atoms' potentials in each slab's middle, and followed to the interface along any field there.", "check_against_measurements": {"summary": "The barriers were compared with published measurements on 249 pairs, whatever face was measured and with a pair's two barriers related by its measured gap, and were 0.45 eV off for electrons and 0.53 for holes (root mean square), with the largest misses on wide gaps. Their differences between two substrates under one metal beat predicting none, though for electrons only narrowly without the gaps of over 5 eV, but those between two metals on one substrate didn't: they were 0.44 eV off against 0.38, though 70% of those measured at 0.2 eV or more had the right sign. The works were compared with those of 62 pairs, mostly from liquid drops on ceramics or glass and then raised by 28% (the median by which the solid metals' calculated surface energies exceed their liquids' measured surface tensions), and were 0.76 J/m² too high on average, most of all on nitrides, SiC and diamond, and their differences were worse than predicting none (1.04 against 0.54 J/m²). The dipole is unchecked. Where two metals' barriers were calculated to differ by 0.65 eV or more, the measured difference was typically a third of that, so a ranking of metals is the calculation's, and may not hold in real contacts. The 25 electron barriers that were calculated at 0.6 eV or less, with 1.5 eV or more for holes, were 0.5 eV too low on average. About a fifth of the library was added after this comparison: most of its magnets, ordered alloys and semimetals, every crystal of over 24 atoms, and those with Pr, Nd or a noble gas. Eleven electron barriers with those metals, seven of them Cr's, were then 0.77 eV off, or 0.43 without Cr on BN, which was 2.2 eV too low. Three more were stopped unfinished.", "properties": {"electron barrier": {"bar": "missed, with an error in a change of substrate of 0.63 eV, against a bar of 0.40 and 1.31 for predicting no change", "least_change_taken_as_resolved": "0.65 eV"}, "hole barrier": {"bar": "missed, with an error in a change of substrate of 0.80 eV, against a bar of 0.40 and 1.71 for predicting no change", "least_change_taken_as_resolved": "0.8 eV"}}, "failed": {"a barrier's change between two metals on one substrate": "an error of 0.44 eV, against a bar of 0.40 and 0.38 for predicting no change", "work of separation": "an error in a change of 1.04 J/m², against a bar of 0.45 and 0.54 for predicting no change"}}, "known_limit": "Against measurements of liquid metals on crystals with a gap, this method's works of separation did worse than predicting no change. They are those of ideal, clean faces, and can be many times the measured ones, above all on diamond, SiC and nitrides.", "warnings": ["Only those faces of Si₃N₄ that have small cells were tried, so it may have one of lower energy.", "Nothing tests how far the two crystals would react in time, or whether this interface could be grown. Other faces, endings or oxygen contents can give very different values."], "caution": "Some of these results are doubtful; see the notes after them.", "substrate": {"formula": "Si3N4", "space_group": "P31c", "lattice_lengths_A": [7.744, 7.744, 5.614], "face": "(10-10)", "cells_in_the_ending": 1, "outer_planes_before_relaxing": "Si, SiN at 0.7 Å, N₄ at 1.2 Å, Si at 1.7 Å (the cut goes through a plane of Si₂, and leaves it partly filled, with Si)", "on_the_relaxed_bare_face": "each element's outermost atom lies at a depth of 0.0 Å for Si and 0.1 Å for N", "hse06_gap_eV": 6.14, "r2scan_rvv10_gap_without_spin_orbit_coupling_eV": 5.31, "spin_orbit_coupling_included": false, "bare_ionisation_energy_eV": 6.66, "bare_electron_affinity_eV": 0.52}, "film": {"formula": "YGa2", "space_group": "P6/mmm", "lattice_lengths_A": [4.164, 4.164, 4.111], "face": "(10-11)", "cells_in_the_ending": 1, "outer_planes_before_relaxing": "Ga, Y at 0.5 Å, Ga at 0.9 Å, Ga at 2.7 Å", "on_the_relaxed_bare_face": "each element's outermost atom lies at a depth of 0.0 Å for Ga and 0.4 Å for Y", "note": "The lattice lengths are the unstrained crystal's, and the bare levels the strained film's.", "bare_work_function_eV": 4.18}, "fit": "4 cells of YGa₂(10-11) on 2 of Si₃N₄(10-10), with [11-2-3] along [0001], in 86.9 Å² and 228 atoms; the film is strained by −0.5% and −4.1% in the plane and +1.6% along its normal", "values": {"electron_barrier_eV": 3.92, "hole_barrier_eV": 2.23, "work_of_separation_J_per_m2": 2.19, "shortest_distance_across_A": 1.87, "interface_dipole_eV": -0.26}, "standard_errors": {}, "definitions": {"electron_barrier_eV": "The substrate's conduction edge less the Fermi level.", "hole_barrier_eV": "The Fermi level less the substrate's valence edge.", "work_of_separation_J_per_m2": "The energy to part the interface into two relaxed slabs, with the film still strained.", "shortest_distance_across_A": "The shortest distance between an atom of the substrate and one of the film.", "interface_dipole_eV": "How far joining raises the film's levels against the substrate's, from where a common vacuum level puts them."}, "search": ["the learned potential PET-MAD, with D3's dispersion, relaxed 64 placings of 2 pairs of endings, and has a work of separation of 2.27 J/m² for this one", "Si₃N₄ ends, before relaxing and in one cell of its face, in Si, SiN at 0.7 Å, N₄ at 1.2 Å, Si at 1.7 Å (the cut goes through a plane of Si₂, and leaves it partly filled, with Si)", "YGa₂ ends, before relaxing and in one cell of its face, in Ga, Y at 0.5 Å, Ga at 0.9 Å, Ga at 2.7 Å"], "other_endings": ["in the same DFT with Si₃N₄ ending in N₂, Si₂N at 0.5 Å, Si at 1.1 Å, Si at 1.7 Å (the cut goes through a plane of N₄, and leaves it partly filled, with N₂), which ranks 0.10 J/m² behind: electron barrier 3.70 eV, hole barrier 2.45 eV, dipole −1.81 eV and work of separation 2.32 J/m², with a bare ionisation energy of 8.44 eV for Si₃N₄ and Ga–N nearest across (its joined cell's furthest atom, of Ga, moved 2.86 Å; less sure, for a rearranged joined cell, a rearranged bare slab and the start of a reaction or of mixing)"], "bonding": "shortest distance across 1.87 Å (Ga–N, the film's atom first); contacts within 1.17 times their covalent radii and 0.7 Å of both atoms' shortest: Ga–N 2.3 per nm² at 1.87–1.93 Å, Y–N 5.8 per nm² at 2.18–3.02 Å, Ga–Si 4.6 per nm² at 2.52–2.66 Å, Y–Si 5.8 per nm² at 2.89–3.32 Å", "structure": {"cell_A": [[5.614, 0.0, 0.0], [0.0, 15.488, 0.0], [0.0, 0.0, 46.08]], "symbols": "Si Si N N N N N Si Si Si Si N N N N N N Si Si Si Si N N N N N Si Si Si Si N N N N N Si Si Si Si N N N N N N Si Si Si Si N N N N N Si Si Si Si N N N N N Si Si Si Si N N N N N N Si Si Si Si N N N N N Si Si Si Si N N N N N Si Si Si Si N N N N N N Si Si Si Si N N N N N Si Si Si Si N N N N N Si Si Si Si N N N N N N Si Si Si Si N N N N N Si Si Si Si N N N N N Si Si Si Si N N N N N N Si Si Si Si N N N N N Si Si Ga Y Ga Ga Y Ga Ga Y Ga Ga Y Ga Ga Y Ga Ga Y Ga Ga Y Ga Ga Y Ga Ga Y Ga Ga Y Ga Ga Y Ga Ga Y Ga Ga Y Ga Ga Y Ga Ga Y Ga Ga Y Ga Ga Y Ga Ga Y Ga Ga Y Ga Ga Y Ga", "substrate_atoms": 168, "positions_from_the_learned_potential_A": [[5.57, 0.75, 6.7], [2.64, 2.34, 7.33], [1.6, 1.05, 6.85], [4.28, 1.63, 7.18], [2.19, 3.83, 6.98], [0.08, 6.88, 7.2], [2.95, 6.31, 7.55], [1.68, 7.31, 7.81], [4.45, 6.42, 8.32], [4.41, 1.58, 8.99], [2.66, 4.72, 8.3], [4.35, 4.86, 8.99], [2.89, 2.3, 9.15], [1.59, 7.73, 9.48], [4.46, 7.7, 9.49], [0.17, 2.43, 9.48], [1.47, 4.97, 9.61], [5.58, 4.11, 9.92], [1.6, 1.61, 10.01], [1.62, 6.41, 10.56], [4.44, 7.4, 11.16], [0.22, 6.51, 11.58], [3.02, 6.5, 11.56], [5.3, 3.87, 11.65], [1.53, 1.69, 11.73], [4.34, 1.16, 12.03], [5.61, 2.3, 12.3], [5.61, 5.22, 12.69], [2.81, 1.35, 12.85], [2.81, 6.17, 13.24], [1.53, 5.03, 13.51], [4.34, 5.56, 13.81], [2.49, 7.74, 13.89], [0.22, 2.66, 13.99], [3.02, 2.63, 14.01], [1.64, 3.56, 14.43], [4.45, 2.56, 15.0], [4.45, 5.5, 15.55], [2.81, 0.22, 15.58], [4.34, 1.03, 15.82], [3.02, 6.32, 16.1], [1.64, 3.87, 16.12], [4.45, 3.87, 16.12], [0.22, 6.32, 16.15], [1.53, 1.03, 16.43], [5.61, 0.22, 16.67], [1.64, 5.5, 16.7], [1.64, 2.56, 17.25], [4.45, 3.56, 17.82], [0.22, 2.63, 18.24], [3.02, 2.66, 18.26], [5.3, 0.0, 18.36], [1.53, 5.56, 18.44], [4.34, 5.03, 18.74], [5.61, 6.17, 19.01], [5.61, 1.35, 19.4], [2.81, 5.22, 19.56], [2.81, 2.3, 19.94], [1.53, 1.16, 20.22], [4.34, 1.71, 20.5], [2.49, 3.88, 20.61], [0.22, 6.54, 20.71], [3.04, 6.5, 20.73], [1.65, 7.42, 21.12], [4.46, 6.45, 21.74], [4.45, 1.64, 22.22], [2.83, 4.1, 22.3], [4.36, 4.92, 22.56], [3.03, 2.46, 22.83], [1.64, 0.0, 22.8], [4.46, 0.01, 22.73], [0.24, 2.48, 22.78], [1.59, 4.92, 23.21], [0.03, 4.1, 23.38], [1.62, 1.63, 23.38], [1.65, 6.46, 24.01], [4.5, 7.43, 24.62], [0.25, 6.53, 24.98], [2.94, 6.84, 25.17], [5.28, 3.79, 25.02], [1.43, 1.58, 25.17], [4.22, 1.06, 25.31], [5.43, 2.21, 25.67], [2.65, 0.52, 25.84], [5.57, 8.5, 6.7], [2.64, 10.08, 7.33], [1.6, 8.8, 6.85], [4.28, 9.38, 7.18], [2.19, 11.58, 6.98], [0.08, 14.63, 7.2], [2.95, 14.06, 7.55], [1.68, 15.06, 7.81], [4.45, 14.17, 8.32], [4.41, 9.33, 8.99], [2.66, 12.46, 8.3], [4.35, 12.6, 8.99], [2.89, 10.05, 9.15], [1.59, 15.47, 9.48], [4.46, 15.45, 9.49], [0.17, 10.17, 9.48], [1.47, 12.72, 9.61], [5.58, 11.85, 9.92], [1.6, 9.36, 10.01], [1.62, 14.16, 10.56], [4.44, 15.14, 11.16], [0.22, 14.25, 11.58], [3.02, 14.25, 11.56], [5.3, 11.62, 11.65], [1.53, 9.43, 11.73], [4.34, 8.9, 12.03], [5.61, 10.05, 12.3], [5.61, 12.97, 12.69], [2.81, 9.09, 12.85], [2.81, 13.92, 13.24], [1.53, 12.77, 13.51], [4.34, 13.3, 13.81], [2.49, 15.49, 13.89], [0.22, 10.41, 13.99], [3.02, 10.37, 14.01], [1.64, 11.3, 14.43], [4.45, 10.3, 15.0], [4.45, 13.24, 15.55], [2.81, 7.97, 15.58], [4.34, 8.77, 15.82], [3.02, 14.07, 16.1], [1.64, 11.62, 16.12], [4.45, 11.62, 16.12], [0.22, 14.07, 16.15], [1.53, 8.77, 16.43], [5.61, 7.97, 16.67], [1.64, 13.24, 16.7], [1.64, 10.3, 17.25], [4.45, 11.3, 17.82], [0.22, 10.37, 18.24], [3.02, 10.41, 18.26], [5.3, 7.74, 18.36], [1.53, 13.3, 18.44], [4.34, 12.77, 18.74], [5.61, 13.92, 19.01], [5.61, 9.09, 19.4], [2.81, 12.97, 19.56], [2.81, 10.05, 19.94], [1.53, 8.9, 20.22], [4.33, 9.41, 20.52], [2.49, 11.62, 20.6], [0.24, 14.26, 20.68], [3.03, 14.25, 20.69], [1.65, 15.18, 21.12], [4.46, 14.17, 21.66], [4.45, 9.37, 22.25], [2.82, 11.84, 22.29], [4.34, 12.66, 22.53], [3.04, 10.2, 22.82], [1.66, 7.73, 22.82], [4.47, 7.76, 22.9], [0.24, 10.22, 22.77], [1.55, 12.63, 23.16], [0.0, 11.84, 23.39], [1.62, 9.37, 23.33], [1.61, 14.17, 23.95], [4.48, 15.12, 24.39], [0.21, 14.27, 24.88], [2.96, 14.47, 24.98], [5.22, 11.55, 25.02], [1.46, 9.34, 25.07], [4.33, 8.85, 25.73], [0.02, 10.08, 25.72], [2.57, 8.4, 26.0], [5.08, 4.89, 39.38], [2.02, 6.12, 38.93], [4.81, 7.2, 38.58], [1.9, 3.95, 36.73], [4.65, 5.07, 36.2], [1.85, 6.17, 35.76], [0.38, 6.76, 33.97], [1.77, 3.99, 33.51], [4.57, 5.1, 33.05], [3.07, 5.73, 31.31], [0.28, 6.87, 30.8], [1.69, 4.09, 30.31], [0.02, 4.91, 28.67], [1.56, 2.09, 28.16], [0.26, 5.08, 26.24], [0.87, 8.76, 39.38], [3.43, 9.99, 38.93], [0.6, 11.07, 38.58], [3.3, 7.82, 36.73], [0.44, 8.94, 36.2], [3.26, 10.04, 35.76], [1.78, 10.63, 33.97], [3.18, 7.87, 33.51], [0.36, 8.97, 33.05], [4.45, 9.61, 31.28], [1.7, 10.62, 30.83], [3.04, 7.89, 30.27], [1.43, 8.28, 28.37], [2.92, 5.71, 27.95], [1.1, 10.74, 27.99], [2.28, 12.64, 39.38], [4.83, 13.86, 38.93], [2.0, 14.95, 38.58], [4.7, 11.69, 36.73], [1.84, 12.81, 36.2], [4.66, 13.91, 35.76], [3.18, 14.51, 33.97], [4.58, 11.74, 33.51], [1.76, 12.84, 33.05], [0.22, 13.4, 31.31], [3.13, 14.43, 30.87], [4.53, 11.78, 30.04], [2.88, 12.35, 28.2], [4.27, 9.44, 28.21], [2.21, 14.74, 28.0], [3.68, 1.02, 39.38], [0.62, 2.24, 38.93], [3.41, 3.33, 38.58], [0.49, 0.08, 36.73], [3.25, 1.2, 36.2], [0.45, 2.29, 35.76], [4.59, 2.89, 33.97], [0.37, 0.12, 33.51], [3.17, 1.23, 33.05], [1.65, 1.8, 31.25], [4.53, 2.98, 30.82], [0.41, 15.47, 30.04], [4.04, 0.8, 28.91], [5.32, 13.02, 26.61], [4.34, 2.98, 27.78]], "relaxed_positions_A": [[5.57, 0.75, 6.7], [2.64, 2.34, 7.33], [1.6, 1.05, 6.85], [4.28, 1.63, 7.18], [2.19, 3.83, 6.98], [0.08, 6.88, 7.2], [2.95, 6.31, 7.55], [1.68, 7.31, 7.81], [4.45, 6.42, 8.32], [4.41, 1.58, 8.99], [2.66, 4.72, 8.3], [4.35, 4.86, 8.99], [2.89, 2.3, 9.15], [1.59, 7.73, 9.48], [4.46, 7.7, 9.49], [0.17, 2.43, 9.48], [1.47, 4.97, 9.61], [5.58, 4.11, 9.92], [1.6, 1.61, 10.01], [1.62, 6.41, 10.56], [4.44, 7.4, 11.16], [0.22, 6.51, 11.58], [3.02, 6.5, 11.56], [5.3, 3.87, 11.65], [1.53, 1.69, 11.73], [4.34, 1.16, 12.03], [5.61, 2.3, 12.3], [5.61, 5.22, 12.69], [2.81, 1.35, 12.85], [2.81, 6.17, 13.24], [1.53, 5.03, 13.51], [4.34, 5.56, 13.81], [2.49, 7.74, 13.89], [0.22, 2.66, 13.99], [3.02, 2.63, 14.01], [1.64, 3.56, 14.43], [4.45, 2.56, 15.0], [4.45, 5.5, 15.55], [2.81, 0.22, 15.58], [4.34, 1.03, 15.82], [3.02, 6.32, 16.1], [1.64, 3.87, 16.12], [4.45, 3.87, 16.12], [0.22, 6.32, 16.15], [1.53, 1.03, 16.43], [5.61, 0.22, 16.67], [1.64, 5.5, 16.7], [1.64, 2.56, 17.25], [4.45, 3.56, 17.82], [0.22, 2.63, 18.24], [3.02, 2.66, 18.26], [5.3, 0.0, 18.36], [1.53, 5.56, 18.44], [4.34, 5.03, 18.74], [5.61, 6.17, 19.01], [5.61, 1.35, 19.4], [2.81, 5.22, 19.56], [2.81, 2.3, 19.94], [1.53, 1.16, 20.22], [4.34, 1.71, 20.51], [2.5, 3.88, 20.61], [0.22, 6.54, 20.71], [3.04, 6.5, 20.73], [1.65, 7.42, 21.13], [4.46, 6.45, 21.74], [4.45, 1.65, 22.23], [2.83, 4.1, 22.3], [4.35, 4.92, 22.57], [3.03, 2.46, 22.84], [1.65, -0.0, 22.81], [4.46, 0.01, 22.74], [0.24, 2.48, 22.8], [1.59, 4.92, 23.22], [0.03, 4.1, 23.4], [1.62, 1.62, 23.4], [1.64, 6.46, 24.01], [4.5, 7.43, 24.62], [0.24, 6.52, 24.98], [2.93, 6.83, 25.18], [5.31, 3.79, 25.05], [1.42, 1.55, 25.17], [4.22, 1.06, 25.34], [5.43, 2.21, 25.72], [2.65, 0.52, 25.89], [5.57, 8.5, 6.7], [2.64, 10.08, 7.33], [1.6, 8.8, 6.85], [4.28, 9.38, 7.18], [2.19, 11.58, 6.98], [0.08, 14.63, 7.2], [2.95, 14.06, 7.55], [1.68, 15.06, 7.81], [4.45, 14.17, 8.32], [4.41, 9.33, 8.99], [2.66, 12.46, 8.3], [4.35, 12.6, 8.99], [2.89, 10.05, 9.15], [1.59, 15.47, 9.48], [4.46, 15.45, 9.49], [0.17, 10.17, 9.48], [1.47, 12.72, 9.61], [5.58, 11.85, 9.92], [1.6, 9.36, 10.01], [1.62, 14.16, 10.56], [4.44, 15.14, 11.16], [0.22, 14.25, 11.58], [3.02, 14.25, 11.56], [5.3, 11.62, 11.65], [1.53, 9.43, 11.73], [4.34, 8.9, 12.03], [5.61, 10.05, 12.3], [5.61, 12.97, 12.69], [2.81, 9.09, 12.85], [2.81, 13.92, 13.24], [1.53, 12.77, 13.51], [4.34, 13.3, 13.81], [2.49, 15.49, 13.89], [0.22, 10.41, 13.99], [3.02, 10.37, 14.01], [1.64, 11.3, 14.43], [4.45, 10.3, 15.0], [4.45, 13.24, 15.55], [2.81, 7.97, 15.58], [4.34, 8.77, 15.82], [3.02, 14.07, 16.1], [1.64, 11.62, 16.12], [4.45, 11.62, 16.12], [0.22, 14.07, 16.15], [1.53, 8.77, 16.43], [5.61, 7.97, 16.67], [1.64, 13.24, 16.7], [1.64, 10.3, 17.25], [4.45, 11.3, 17.82], [0.22, 10.37, 18.24], [3.02, 10.41, 18.26], [5.3, 7.74, 18.36], [1.53, 13.3, 18.44], [4.34, 12.77, 18.74], [5.61, 13.92, 19.01], [5.61, 9.09, 19.4], [2.81, 12.97, 19.56], [2.81, 10.05, 19.94], [1.53, 8.9, 20.22], [4.33, 9.41, 20.52], [2.5, 11.62, 20.6], [0.24, 14.26, 20.69], [3.03, 14.25, 20.7], [1.65, 15.17, 21.13], [4.46, 14.17, 21.67], [4.45, 9.38, 22.26], [2.81, 11.84, 22.29], [4.34, 12.67, 22.55], [3.03, 10.2, 22.83], [1.66, 7.73, 22.82], [4.46, 7.76, 22.9], [0.23, 10.22, 22.79], [1.55, 12.63, 23.17], [0.0, 11.85, 23.41], [1.62, 9.37, 23.34], [1.62, 14.17, 23.97], [4.47, 15.13, 24.41], [0.2, 14.26, 24.89], [2.96, 14.47, 25.01], [5.26, 11.56, 25.06], [1.46, 9.32, 25.09], [4.33, 8.86, 25.72], [0.03, 10.08, 25.74], [2.59, 8.4, 26.02], [5.08, 4.9, 39.41], [2.02, 6.12, 38.96], [4.81, 7.21, 38.62], [1.89, 3.96, 36.76], [4.65, 5.07, 36.23], [1.85, 6.17, 35.79], [0.38, 6.77, 34.0], [1.77, 4.0, 33.54], [4.57, 5.1, 33.08], [3.09, 5.74, 31.31], [0.29, 6.85, 30.85], [1.73, 4.09, 30.3], [0.05, 4.91, 28.67], [1.51, 2.11, 28.14], [0.25, 5.08, 26.27], [0.87, 8.77, 39.41], [3.43, 9.99, 38.96], [0.6, 11.08, 38.62], [3.3, 7.83, 36.76], [0.44, 8.95, 36.23], [3.26, 10.04, 35.79], [1.78, 10.64, 34.0], [3.17, 7.87, 33.54], [0.36, 8.98, 33.08], [4.45, 9.62, 31.31], [1.73, 10.65, 30.87], [3.08, 7.9, 30.27], [1.41, 8.27, 28.39], [2.94, 5.73, 27.96], [1.11, 10.74, 28.0], [2.28, 12.64, 39.41], [4.83, 13.87, 38.96], [2.0, 14.95, 38.62], [4.7, 11.7, 36.76], [1.84, 12.82, 36.23], [4.66, 13.92, 35.79], [3.18, 14.51, 34.0], [4.58, 11.74, 33.54], [1.76, 12.85, 33.08], [0.22, 13.42, 31.35], [3.14, 14.43, 30.88], [4.61, 11.78, 30.02], [2.88, 12.37, 28.23], [4.21, 9.52, 28.18], [2.14, 14.75, 28.06], [3.68, 1.03, 39.41], [0.62, 2.25, 38.96], [3.41, 3.34, 38.62], [0.49, 0.08, 36.76], [3.25, 1.2, 36.23], [0.45, 2.3, 35.79], [4.59, 2.9, 34.0], [0.37, 0.13, 33.54], [3.17, 1.23, 33.08], [1.7, 1.81, 31.24], [4.56, 2.98, 30.87], [0.42, 15.47, 30.05], [4.05, 0.82, 28.92], [5.29, 13.06, 26.63], [4.24, 3.02, 27.79]], "largest_force_eV_per_A": 0.059}, "notes_on_the_results": {"warnings": ["Alone, the slab of Si₃N₄ has states deep in its gap, as a face that isn't fully reconstructed does. Its bare levels, the dipole and the work may therefore be far from a real surface's, and so may the line-up where the crystals hardly bond.", "The joined cell has rearranged, moving an atom of Ga in YGa₂ by 2.1 Å, and another search could end elsewhere."]}, "run_times": ["structure search with the learned potential PET-MAD and D3 (228 atoms): 1,194 s on 16 vCPUs (AMD EPYC).", "r²SCAN+rVV10 potentials and edges of a bulk crystal in our DFT code (28 atoms): 8 s on 16 vCPUs (AMD EPYC).", "HSE06 band edges of a bulk crystal in our DFT code (28 atoms): 12 s on 16 vCPUs (AMD EPYC).", "r²SCAN+rVV10 relaxation of a slab in our DFT code, 5 runs (60 to 228 atoms): 116 to 2,525 s each on 16 vCPUs (AMD EPYC, Intel Xeon).", "r²SCAN+rVV10 single point of a slab in our DFT code, 5 runs (60 to 228 atoms): 64 to 472 s each on 16 vCPUs (AMD EPYC, Intel Xeon)."]}